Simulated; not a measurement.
{"material": "C2/c VS₄(010) on P6₃/mmc BN(0001)", "family": "junctions of semiconductors and insulators", "design": {"substrate": "BN", "film": "VS4", "fit": 1}, "method": "One abrupt interface between two stoichiometric slabs in vacuum, at 0 K, with the film strained to the substrate. Indices are on the axes of each space group's standard setting. Each crystal was relaxed beforehand in r²SCAN+rVV10 in VASP. The learned potential PET-MAD ranked its faces and endings, and with D3 chose the arrangement, and but for magnetic metals and some other magnets set the film's thinning and inner displacements and each slab's far face, which DFT holds as they are. r²SCAN+rVV10 in our DFT code (PAW, 480 eV, dipole correction) relaxed up to 6 Å on each side of the interface, and the same atoms of each slab alone, for up to three pairs of endings. The values are those of the pair with the highest work of separation less the cost of its two cuts, which is the potential's less what the bare slabs gain in DFT. Band edges are those of the unstrained bulk crystals in HSE06, plus any spin–orbit shift from r²SCAN in VASP, lined up by the atoms' potentials in each slab's middle, and followed to the interface along any field there.", "check_against_measurements": {"summary": "The valence offsets were compared with published measurements on 103 pairs, whatever face was measured, and the conduction offsets on 40, many of them derived from measured gaps. They were 0.91 and 0.93 eV off (root mean square). Half of the valence offsets were within 0.38 eV, but 19 missed by over 1 eV, and the worst by 3.9 eV. Sorted afterwards, those with a face that is said to be made neutral by a partly filled plane, or with a warning of a field, did no better than predicting no change, and those with a gap of over 6 eV were about 1.2 eV off. The work and the dipole are unchecked. About a fifth of the library was added after this comparison: most of its magnets, ordered alloys and semimetals, every crystal of over 24 atoms, and those with Pr, Nd or a noble gas.", "properties": {"valence offset": {"bar": "missed, with a mean error in a change of 0.92 eV, against a bar of 0.35 and 1.76 for predicting no change", "least_change_taken_as_resolved": "0.95 eV"}, "conduction offset": {"bar": "missed, with a mean error in a change of 0.70 eV, against a bar of 0.35 and 1.42 for predicting no change", "least_change_taken_as_resolved": "0.95 eV"}}}, "warnings": ["Nothing tests how far the two crystals would react in time, or whether this interface could be grown. Other faces, endings or oxygen contents can give very different values."], "substrate": {"formula": "BN", "space_group": "P6_3/mmc", "lattice_lengths_A": [2.502, 2.502, 6.471], "face": "(0001)", "cells_in_the_ending": 1, "outer_planes_before_relaxing": "BN, BN at 3.2 Å", "on_the_relaxed_bare_face": "each element's outermost atom lies at a depth of 0.0 Å for B and 0.0 Å for N", "hse06_gap_eV": 5.52, "r2scan_rvv10_gap_without_spin_orbit_coupling_eV": 4.72, "spin_orbit_coupling_included": false, "bare_ionisation_energy_eV": 6.59, "bare_electron_affinity_eV": 1.07}, "film": {"formula": "VS4", "space_group": "C2/c", "lattice_lengths_A": [12.632, 10.431, 6.786], "face": "(010)", "cells_in_the_ending": 1, "outer_planes_before_relaxing": "S₂, S₄ at 0.9 Å, S₂ at 1.4 Å, V₄ at 1.9 Å", "on_the_relaxed_bare_face": "each element's outermost atom lies at a depth of 0.0 Å for S and 1.9 Å for V", "note": "The lattice lengths are the unstrained crystal's, and the bare levels the strained film's.", "hse06_gap_eV": 1.56, "r2scan_rvv10_gap_without_spin_orbit_coupling_eV": 1.04, "spin_orbit_coupling_included": false, "bare_ionisation_energy_eV": 5.22, "bare_electron_affinity_eV": 3.66}, "fit": "1 cell of VS₄(010) on 15 of BN(0001), with [001] along [5-4-10], in 81.3 Å² and 280 atoms; the film is strained by +4.9% and −2.6% in the plane and +0.9% along its normal", "values": {"valence_offset_eV": 1.55, "conduction_offset_eV": -2.41, "work_of_separation_J_per_m2": 0.24, "shortest_distance_across_A": 2.94, "interface_dipole_eV": 0.19, "alignment": "straddling (type I), with the lower conduction edge in VS₄ and the higher valence edge in VS₄"}, "standard_errors": {}, "definitions": {"valence_offset_eV": "The film's valence edge less the substrate's.", "conduction_offset_eV": "The film's conduction edge less the substrate's.", "work_of_separation_J_per_m2": "The energy to part the interface into two relaxed slabs, with the film still strained.", "shortest_distance_across_A": "The shortest distance between an atom of the substrate and one of the film.", "interface_dipole_eV": "How far joining raises the film's levels against the substrate's, from where a common vacuum level puts them."}, "search": ["the learned potential PET-MAD, with D3's dispersion, relaxed 32 placings, and has a work of separation of 0.26 J/m² for this one", "BN ends, before relaxing and in one cell of its face, in BN, BN at 3.2 Å", "VS₄ ends, before relaxing and in one cell of its face, in S₂, S₄ at 0.9 Å, S₂ at 1.4 Å, V₄ at 1.9 Å"], "other_endings": [], "bonding": "shortest distance across 2.94 Å (S–B, the film's atom first); contacts within 1.17 times their covalent radii and 0.7 Å of both atoms' shortest: none", "structure": {"cell_A": [[-1.251, 6.501, 0.0], [-12.511, 0.0, 0.0], [0.0, 0.0, 57.6]], "symbols": "B N B N B N B N B N B N B N B N B N B N B N B N B N B N B N B N B N B N B N B N B N B N B N B N B N B N B N B N B N B N B N B N B N B N B N B N B N B N B N B N B N B N B N B N B N B N B N B N B N B N B N B N B N B N B N B N B N B N B N B N B N B N B N B N B N B N B N B N B N B N B N B N B N B N B N B N B N B N B N B N B N B N B N B N B N B N B N B N B N B N S S S S S S S S V V V V S S S S S S S S S S S S S S S S V V V V S S S S S S S S S S S S S S S S V V V V S S S S S S S S S S S S S S S S V V V V S S S S S S S S S S S S S S S S V V V V S S S S S S S S", "substrate_atoms": 180, "positions_from_the_learned_potential_A": [[-9.99, 1.44, 6.79], [-8.74, 0.72, 6.79], [-8.77, 0.71, 10.12], [-10.02, 1.44, 10.12], [-10.01, 1.44, 13.49], [-8.76, 0.72, 13.49], [-8.76, 0.72, 16.72], [-10.01, 1.44, 16.72], [-10.01, 1.46, 20.09], [-8.76, 0.74, 20.09], [-8.78, 0.75, 23.43], [-10.03, 1.47, 23.43], [-11.24, 3.61, 6.79], [-9.99, 2.89, 6.79], [-10.02, 2.88, 10.12], [-11.27, 3.6, 10.12], [-11.26, 3.61, 13.49], [-10.01, 2.89, 13.49], [-10.01, 2.89, 16.72], [-11.26, 3.61, 16.72], [-11.26, 3.62, 20.09], [-10.01, 2.9, 20.09], [-10.02, 2.92, 23.39], [-11.28, 3.64, 23.38], [-12.49, 5.78, 6.79], [-11.24, 5.06, 6.79], [-11.27, 5.05, 10.12], [-12.52, 5.77, 10.12], [-12.51, 5.78, 13.49], [-11.26, 5.06, 13.49], [-11.26, 5.06, 16.72], [-12.51, 5.78, 16.72], [-12.51, 5.79, 20.08], [-11.26, 5.07, 20.09], [-11.28, 5.08, 23.4], [-12.53, 5.81, 23.42], [-7.49, 1.44, 6.79], [-6.24, 0.72, 6.79], [-6.27, 0.71, 10.12], [-7.52, 1.44, 10.12], [-7.51, 1.44, 13.49], [-6.26, 0.72, 13.49], [-6.26, 0.72, 16.72], [-7.51, 1.44, 16.72], [-7.5, 1.46, 20.09], [-6.25, 0.74, 20.09], [-6.27, 0.75, 23.44], [-7.52, 1.47, 23.45], [-8.74, 3.61, 6.79], [-7.49, 2.89, 6.79], [-7.52, 2.88, 10.12], [-8.77, 3.6, 10.12], [-8.76, 3.61, 13.49], [-7.51, 2.89, 13.49], [-7.51, 2.89, 16.72], [-8.76, 3.61, 16.72], [-8.76, 3.62, 20.09], [-7.51, 2.9, 20.09], [-7.53, 2.91, 23.42], [-8.77, 3.64, 23.38], [-9.99, 5.78, 6.79], [-8.74, 5.06, 6.79], [-8.77, 5.05, 10.12], [-10.02, 5.77, 10.12], [-10.01, 5.78, 13.49], [-8.76, 5.06, 13.49], [-8.76, 5.06, 16.72], [-10.01, 5.78, 16.72], [-10.01, 5.79, 20.09], [-8.75, 5.07, 20.09], [-8.77, 5.08, 23.41], [-10.03, 5.81, 23.41], [-4.99, 1.44, 6.79], [-3.74, 0.72, 6.79], [-3.76, 0.71, 10.12], [-5.01, 1.44, 10.12], [-5.0, 1.44, 13.49], [-3.75, 0.72, 13.49], [-3.75, 0.72, 16.72], [-5.0, 1.44, 16.72], [-5.0, 1.46, 20.09], [-3.75, 0.74, 20.08], [-3.77, 0.75, 23.4], [-5.02, 1.47, 23.44], [-6.24, 3.61, 6.79], [-4.99, 2.89, 6.79], [-5.01, 2.88, 10.12], [-6.27, 3.6, 10.12], [-6.26, 3.61, 13.49], [-5.0, 2.89, 13.49], [-5.0, 2.89, 16.72], [-6.26, 3.61, 16.72], [-6.25, 3.63, 20.09], [-5.0, 2.9, 20.09], [-5.02, 2.92, 23.42], [-6.27, 3.64, 23.42], [-7.49, 5.78, 6.79], [-6.24, 5.06, 6.79], [-6.27, 5.05, 10.12], [-7.52, 5.77, 10.12], [-7.51, 5.78, 13.49], [-6.26, 5.06, 13.49], [-6.26, 5.06, 16.72], [-7.51, 5.78, 16.72], [-7.5, 5.79, 20.09], [-6.25, 5.07, 20.09], [-6.27, 5.08, 23.41], [-7.52, 5.81, 23.43], [-2.49, 1.44, 6.79], [-1.23, 0.72, 6.79], [-1.26, 0.71, 10.12], [-2.51, 1.44, 10.12], [-2.5, 1.44, 13.49], [-1.25, 0.72, 13.49], [-1.25, 0.72, 16.72], [-2.5, 1.44, 16.72], [-2.5, 1.46, 20.08], [-1.25, 0.74, 20.08], [-1.27, 0.75, 23.4], [-2.52, 1.47, 23.42], [-3.74, 3.61, 6.79], [-2.49, 2.89, 6.79], [-2.51, 2.88, 10.12], [-3.76, 3.6, 10.12], [-3.75, 3.61, 13.49], [-2.5, 2.89, 13.49], [-2.5, 2.89, 16.72], [-3.75, 3.61, 16.72], [-3.75, 3.63, 20.08], [-2.5, 2.9, 20.08], [-2.52, 2.92, 23.4], [-3.77, 3.64, 23.37], [-4.99, 5.78, 6.79], [-3.74, 5.06, 6.79], [-3.76, 5.05, 10.12], [-5.01, 5.77, 10.12], [-5.0, 5.78, 13.49], [-3.75, 5.06, 13.49], [-3.75, 5.06, 16.72], [-5.0, 5.78, 16.72], [-5.0, 5.79, 20.09], [-3.75, 5.07, 20.08], [-3.77, 5.09, 23.34], [-5.02, 5.81, 23.35], [-12.49, 1.44, 6.79], [-11.24, 0.72, 6.79], [-11.27, 0.71, 10.12], [-12.52, 1.44, 10.12], [-12.51, 1.44, 13.49], [-11.26, 0.72, 13.49], [-11.26, 0.72, 16.72], [-12.51, 1.44, 16.72], [-12.51, 1.46, 20.08], [-11.26, 0.73, 20.08], [-11.28, 0.75, 23.43], [-12.53, 1.47, 23.43], [-1.23, 3.61, 6.79], [-12.49, 2.89, 6.79], [-12.52, 2.88, 10.12], [-1.26, 3.6, 10.12], [-1.25, 3.61, 13.49], [-12.51, 2.89, 13.49], [-12.51, 2.89, 16.72], [-1.25, 3.61, 16.72], [-1.25, 3.63, 20.08], [-12.51, 2.9, 20.08], [-12.53, 2.92, 23.41], [-1.27, 3.64, 23.41], [-2.49, 5.78, 6.79], [-1.23, 5.06, 6.79], [-1.26, 5.05, 10.12], [-2.51, 5.77, 10.12], [-2.5, 5.78, 13.49], [-1.25, 5.06, 13.49], [-1.25, 5.06, 16.72], [-2.5, 5.78, 16.72], [-2.5, 5.79, 20.09], [-1.25, 5.07, 20.08], [-1.27, 5.08, 23.39], [-2.52, 5.81, 23.35], [-3.75, 4.36, 50.8], [-10.03, 5.01, 50.81], [-6.77, 6.23, 49.94], [-7.02, 3.14, 49.95], [-13.04, 3.14, 49.9], [-13.25, 6.22, 49.89], [-3.76, 2.84, 49.47], [-8.77, 0.03, 49.46], [-5.2, 4.68, 48.93], [-8.58, 4.69, 48.93], [-2.33, 4.67, 48.9], [-11.45, 4.69, 48.89], [-2.51, 0.0, 48.39], [-10.02, 2.85, 48.39], [-6.99, 6.23, 47.93], [-6.79, 3.13, 47.94], [-0.75, 3.14, 47.88], [-13.03, 6.22, 47.88], [-3.79, 5.0, 47.02], [-9.98, 4.36, 47.02], [-9.42, 1.14, 45.62], [-3.12, 1.72, 45.63], [-12.38, 2.98, 44.73], [-1.41, 6.37, 44.75], [-7.42, 6.38, 44.75], [-6.37, 2.95, 44.75], [-10.63, 6.1, 44.29], [-3.17, 3.25, 44.3], [-10.84, 1.41, 43.73], [-1.7, 1.44, 43.74], [-7.95, 1.43, 43.74], [-4.59, 1.41, 43.75], [-9.42, 3.25, 43.18], [-4.37, 6.1, 43.18], [-12.63, 2.95, 42.73], [-13.67, 6.37, 42.75], [-7.66, 6.36, 42.74], [-6.13, 2.98, 42.74], [-9.37, 1.7, 41.85], [-3.16, 1.15, 41.86], [-3.79, 4.39, 40.36], [-10.0, 4.97, 40.37], [-6.75, 6.23, 39.47], [-7.04, 3.12, 39.49], [-13.05, 3.13, 39.49], [-13.25, 6.2, 39.49], [-3.75, 2.85, 39.03], [-8.8, 0.0, 39.04], [-5.21, 4.66, 38.47], [-8.58, 4.69, 38.48], [-2.32, 4.68, 38.48], [-11.47, 4.66, 38.49], [-3.79, 6.5, 37.92], [-10.0, 2.85, 37.92], [-7.0, 6.2, 37.47], [-6.79, 3.12, 37.49], [-0.78, 3.11, 37.48], [-13.01, 6.23, 37.48], [-3.74, 4.95, 36.59], [-10.05, 4.4, 36.6], [-9.42, 1.14, 35.1], [-3.12, 1.72, 35.11], [-12.38, 2.98, 34.21], [-1.41, 6.37, 34.23], [-7.42, 6.38, 34.23], [-6.37, 2.95, 34.23], [-10.63, 6.1, 33.77], [-3.17, 3.25, 33.78], [-10.84, 1.41, 33.21], [-1.7, 1.44, 33.22], [-7.95, 1.43, 33.22], [-4.59, 1.41, 33.23], [-9.42, 3.25, 32.66], [-4.37, 6.1, 32.66], [-12.63, 2.95, 32.21], [-13.67, 6.37, 32.23], [-7.66, 6.36, 32.23], [-6.13, 2.98, 32.22], [-9.37, 1.7, 31.33], [-3.16, 1.15, 31.34], [-3.74, 4.33, 29.99], [-10.05, 5.02, 29.99], [-6.78, 6.22, 29.09], [-7.01, 3.13, 29.1], [-13.06, 3.11, 29.04], [-13.25, 6.22, 29.05], [-3.78, 2.84, 28.6], [-10.02, 6.5, 28.59], [-5.21, 4.68, 28.11], [-8.58, 4.66, 28.11], [-2.33, 4.67, 28.08], [-11.47, 4.67, 28.08], [-2.52, 0.03, 27.56], [-10.03, 2.81, 27.57], [-7.0, 6.2, 27.08], [-6.79, 3.13, 27.08], [-0.77, 3.13, 27.03], [-13.03, 6.21, 27.03], [-3.78, 4.99, 26.25], [-10.01, 4.35, 26.26]], "relaxed_positions_A": [[-9.99, 1.44, 6.79], [-8.74, 0.72, 6.79], [-8.77, 0.71, 10.12], [-10.02, 1.44, 10.12], [-10.01, 1.44, 13.49], [-8.76, 0.72, 13.49], [-8.76, 0.72, 16.72], [-10.01, 1.44, 16.72], [-10.01, 1.46, 20.05], [-8.76, 0.74, 20.05], [-8.77, 0.75, 23.36], [-10.02, 1.47, 23.36], [-11.24, 3.61, 6.79], [-9.99, 2.89, 6.79], [-10.02, 2.88, 10.12], [-11.27, 3.6, 10.12], [-11.26, 3.61, 13.49], [-10.01, 2.89, 13.49], [-10.01, 2.89, 16.72], [-11.26, 3.61, 16.72], [-11.26, 3.62, 20.05], [-10.01, 2.9, 20.05], [-10.02, 2.92, 23.33], [-11.28, 3.64, 23.31], [-12.49, 5.78, 6.79], [-11.24, 5.06, 6.79], [-11.27, 5.05, 10.12], [-12.52, 5.77, 10.12], [-12.51, 5.78, 13.49], [-11.26, 5.06, 13.49], [-11.26, 5.06, 16.72], [-12.51, 5.78, 16.72], [-12.51, 5.79, 20.05], [-11.26, 5.07, 20.05], [-11.28, 5.08, 23.33], [-12.53, 5.81, 23.37], [-7.49, 1.44, 6.79], [-6.24, 0.72, 6.79], [-6.27, 0.71, 10.12], [-7.52, 1.44, 10.12], [-7.51, 1.44, 13.49], [-6.26, 0.72, 13.49], [-6.26, 0.72, 16.72], [-7.51, 1.44, 16.72], [-7.51, 1.46, 20.05], [-6.26, 0.74, 20.05], [-6.27, 0.75, 23.38], [-7.52, 1.47, 23.38], [-8.74, 3.61, 6.79], [-7.49, 2.89, 6.79], [-7.52, 2.88, 10.12], [-8.77, 3.6, 10.12], [-8.76, 3.61, 13.49], [-7.51, 2.89, 13.49], [-7.51, 2.89, 16.72], [-8.76, 3.61, 16.72], [-8.76, 3.62, 20.05], [-7.51, 2.9, 20.05], [-7.52, 2.92, 23.36], [-8.77, 3.64, 23.31], [-9.99, 5.78, 6.79], [-8.74, 5.06, 6.79], [-8.77, 5.05, 10.12], [-10.02, 5.77, 10.12], [-10.01, 5.78, 13.49], [-8.76, 5.06, 13.49], [-8.76, 5.06, 16.72], [-10.01, 5.78, 16.72], [-10.01, 5.79, 20.05], [-8.76, 5.07, 20.05], [-8.77, 5.08, 23.34], [-10.02, 5.8, 23.35], [-4.99, 1.44, 6.79], [-3.74, 0.72, 6.79], [-3.76, 0.71, 10.12], [-5.01, 1.44, 10.12], [-5.0, 1.44, 13.49], [-3.75, 0.72, 13.49], [-3.75, 0.72, 16.72], [-5.0, 1.44, 16.72], [-5.01, 1.46, 20.05], [-3.75, 0.74, 20.05], [-3.77, 0.75, 23.35], [-5.02, 1.47, 23.38], [-6.24, 3.61, 6.79], [-4.99, 2.89, 6.79], [-5.01, 2.88, 10.12], [-6.27, 3.6, 10.12], [-6.26, 3.61, 13.49], [-5.0, 2.89, 13.49], [-5.0, 2.89, 16.72], [-6.26, 3.61, 16.72], [-6.26, 3.62, 20.05], [-5.01, 2.9, 20.05], [-5.02, 2.92, 23.36], [-6.27, 3.64, 23.37], [-7.49, 5.78, 6.79], [-6.24, 5.06, 6.79], [-6.27, 5.05, 10.12], [-7.52, 5.77, 10.12], [-7.51, 5.78, 13.49], [-6.26, 5.06, 13.49], [-6.26, 5.06, 16.72], [-7.51, 5.78, 16.72], [-7.51, 5.79, 20.05], [-6.26, 5.07, 20.05], [-6.27, 5.08, 23.35], [-7.52, 5.81, 23.37], [-2.49, 1.44, 6.79], [-1.23, 0.72, 6.79], [-1.26, 0.71, 10.12], [-2.51, 1.44, 10.12], [-2.5, 1.44, 13.49], [-1.25, 0.72, 13.49], [-1.25, 0.72, 16.72], [-2.5, 1.44, 16.72], [-2.5, 1.46, 20.05], [-1.25, 0.74, 20.04], [-1.26, 0.75, 23.35], [-2.52, 1.47, 23.36], [-3.74, 3.61, 6.79], [-2.49, 2.89, 6.79], [-2.51, 2.88, 10.12], [-3.76, 3.6, 10.12], [-3.75, 3.61, 13.49], [-2.5, 2.89, 13.49], [-2.5, 2.89, 16.72], [-3.75, 3.61, 16.72], [-3.76, 3.62, 20.05], [-2.5, 2.9, 20.05], [-2.52, 2.91, 23.36], [-3.77, 3.64, 23.33], [-4.99, 5.78, 6.79], [-3.74, 5.06, 6.79], [-3.76, 5.05, 10.12], [-5.01, 5.77, 10.12], [-5.0, 5.78, 13.49], [-3.75, 5.06, 13.49], [-3.75, 5.06, 16.72], [-5.0, 5.78, 16.72], [-5.01, 5.79, 20.05], [-3.75, 5.07, 20.04], [-3.77, 5.08, 23.32], [-5.02, 5.81, 23.31], [-12.49, 1.44, 6.79], [-11.24, 0.72, 6.79], [-11.27, 0.71, 10.12], [-12.52, 1.44, 10.12], [-12.51, 1.44, 13.49], [-11.26, 0.72, 13.49], [-11.26, 0.72, 16.72], [-12.51, 1.44, 16.72], [-12.51, 1.46, 20.05], [-11.26, 0.74, 20.05], [-11.27, 0.75, 23.37], [-12.53, 1.47, 23.37], [-1.23, 3.61, 6.79], [-12.49, 2.89, 6.79], [-12.52, 2.88, 10.12], [-1.26, 3.6, 10.12], [-1.25, 3.61, 13.49], [-12.51, 2.89, 13.49], [-12.51, 2.89, 16.72], [-1.25, 3.61, 16.72], [-1.25, 3.62, 20.04], [-12.51, 2.9, 20.05], [-12.53, 2.92, 23.35], [-1.27, 3.64, 23.37], [-2.49, 5.78, 6.79], [-1.23, 5.06, 6.79], [-1.26, 5.05, 10.12], [-2.51, 5.77, 10.12], [-2.5, 5.78, 13.49], [-1.25, 5.06, 13.49], [-1.25, 5.06, 16.72], [-2.5, 5.78, 16.72], [-2.5, 5.79, 20.04], [-1.25, 5.07, 20.05], [-1.27, 5.08, 23.35], [-2.52, 5.81, 23.31], [-3.75, 4.36, 50.9], [-10.03, 5.0, 50.9], [-6.77, 6.22, 50.04], [-7.01, 3.13, 50.05], [-13.03, 3.13, 49.99], [-13.25, 6.21, 49.99], [-3.76, 2.83, 49.56], [-8.77, 0.02, 49.56], [-5.2, 4.67, 49.02], [-8.58, 4.68, 49.02], [-2.32, 4.67, 49.0], [-11.45, 4.68, 48.99], [-2.51, -0.0, 48.48], [-10.02, 2.85, 48.49], [-6.99, 6.22, 48.03], [-6.78, 3.12, 48.04], [-0.75, 3.13, 47.98], [-13.03, 6.22, 47.98], [-3.79, 4.99, 47.12], [-9.98, 4.35, 47.12], [-9.41, 1.13, 45.72], [-3.12, 1.71, 45.73], [-12.38, 2.98, 44.83], [-1.41, 6.36, 44.85], [-7.42, 6.38, 44.85], [-6.37, 2.95, 44.84], [-10.63, 6.09, 44.39], [-3.16, 3.25, 44.39], [-10.84, 1.4, 43.83], [-1.69, 1.43, 43.84], [-7.95, 1.43, 43.84], [-4.58, 1.4, 43.85], [-9.42, 3.24, 43.27], [-4.37, 6.09, 43.27], [-12.62, 2.94, 42.82], [-13.67, 6.37, 42.84], [-7.65, 6.36, 42.84], [-6.13, 2.97, 42.84], [-9.37, 1.7, 41.95], [-3.16, 1.14, 41.95], [-3.78, 4.38, 40.46], [-10.0, 4.96, 40.47], [-6.75, 6.23, 39.57], [-7.04, 3.11, 39.59], [-13.05, 3.13, 39.59], [-13.25, 6.2, 39.58], [-3.74, 2.84, 39.13], [-8.79, -0.0, 39.13], [-5.21, 4.65, 38.57], [-8.57, 4.68, 38.58], [-2.32, 4.68, 38.58], [-11.46, 4.65, 38.59], [-3.79, 6.49, 38.01], [-10.0, 2.84, 38.01], [-6.99, 6.19, 37.56], [-6.79, 3.12, 37.58], [-0.77, 3.11, 37.58], [-13.01, 6.22, 37.58], [-3.74, 4.95, 36.69], [-10.04, 4.39, 36.69], [-9.41, 1.13, 35.2], [-3.12, 1.71, 35.21], [-12.38, 2.98, 34.31], [-1.41, 6.36, 34.33], [-7.42, 6.38, 34.33], [-6.37, 2.95, 34.33], [-10.63, 6.09, 33.87], [-3.16, 3.25, 33.87], [-10.84, 1.4, 33.31], [-1.69, 1.43, 33.32], [-7.95, 1.43, 33.32], [-4.58, 1.4, 33.33], [-9.42, 3.24, 32.76], [-4.37, 6.09, 32.75], [-12.62, 2.94, 32.3], [-13.67, 6.37, 32.32], [-7.65, 6.36, 32.32], [-6.13, 2.97, 32.32], [-9.37, 1.7, 31.43], [-3.16, 1.14, 31.43], [-3.75, 4.33, 30.0], [-10.04, 5.01, 30.0], [-6.8, 6.21, 29.1], [-6.99, 3.13, 29.1], [-13.06, 3.13, 29.07], [-13.25, 6.21, 29.07], [-3.77, 2.83, 28.62], [-10.03, 6.51, 28.62], [-5.19, 4.67, 28.12], [-8.6, 4.67, 28.12], [-2.34, 4.67, 28.1], [-11.45, 4.67, 28.1], [-2.52, 0.01, 27.58], [-10.02, 2.82, 27.58], [-7.0, 6.2, 27.09], [-6.79, 3.14, 27.09], [-0.75, 3.14, 27.06], [-13.04, 6.2, 27.06], [-3.78, 4.98, 26.25], [-10.02, 4.36, 26.25]], "largest_force_eV_per_A": 0.038}, "run_times": ["structure search with the learned potential PET-MAD and D3 (280 atoms): 1,688 s on 16 vCPUs (AMD EPYC).", "r²SCAN+rVV10 potentials and edges of a bulk crystal in our DFT code, 2 runs (4 to 20 atoms): 3 to 10 s each on 16 vCPUs (AMD EPYC).", "HSE06 band edges of a bulk crystal in our DFT code, 2 runs (4 to 20 atoms): 4 to 15 s each on 16 vCPUs (AMD EPYC).", "r²SCAN+rVV10 relaxation of a slab in our DFT code, 3 runs (100 to 280 atoms): 101 to 627 s each on 16 vCPUs (Intel Xeon).", "r²SCAN+rVV10 single point of a slab in our DFT code, 3 runs (100 to 280 atoms): 55 to 325 s each on 16 vCPUs (Intel Xeon)."]}